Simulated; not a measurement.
{"formula": "Rb2Al2P2S9", "space_group": "Pmn2_1", "property": "orbital make-up of the electronic states", "method": {"name": "r²SCAN+rVV10, with Löwdin's projections of the states", "program": "our DFT code", "known_error": "In our tests on 61 crystals, our DFT code and VASP agreed within 0.05 eV on a centre and 1 point on a share nine times in ten, but another choice of orbitals often changes a share by 10 to 60% of itself, and typically moves a centre by 0.1 eV, or by 0.3 for an early metal's d and 0.7 for a metal's p."}, "notes": ["Our DFT code projects the states on free atoms' orbitals, made orthogonal by Löwdin's method, and our own script averages over energy, so counts and shares are approximate.", "A shell's centre is the mean energy of the middle 80% of its filled states, over all its element's atoms, and its marks are the means around their 10% and 90% points. Its count includes its share of the bonds, so a formally empty shell has one too.", "Energies are from the valence-band top, and states are counted down to −17 eV. A shell may have gaps between its marks, so its centre is a mean and needn't be a level. Weight in a distant band can pull a mark far out, and the centre too.", "The shares of the highest filled and the lowest empty state are means over any states that are degenerate with them. Those within 0.3 eV can differ, since a flatter band nearby can outweigh that state.", "The rest of the states lies in shells that aren't named, such as most elements' outer s, or in no orbital, as between the atoms. Most metals' empty p shells aren't projected on, so their neighbours' counts and shares take in part of that weight.", "These states are calculated without spin–orbit coupling, which would split Rb 4p.", "The remaining notes are on the crystal's structure and ground state.", "The gap in r²SCAN+rVV10 is typically 20 to 30% too narrow, by our tests."], "values": {"filled_shells": {"Rb 4p": {"electrons_per_atom": 6.0, "centre_eV": -9.8, "lower_mark_eV": -9.9, "upper_mark_eV": -9.7}, "Al 3p": {"electrons_per_atom": 1.6, "centre_eV": null, "lower_mark_eV": null, "upper_mark_eV": -1.4}, "P 3p": {"electrons_per_atom": 2.8, "centre_eV": null, "lower_mark_eV": null, "upper_mark_eV": -3.5}, "S 3p": {"electrons_per_atom": 4.7, "centre_eV": -2.13, "lower_mark_eV": -5.7, "upper_mark_eV": -0.6}}, "shares_within_0.3_eV_of_the_valence_band_top_percent": {"S 3p": 94, "P 3p": 1, "Al 3p": 1, "the rest": 4}, "shares_within_0.3_eV_of_the_conduction_band_bottom_percent": {"S 3p": 51, "P 3p": 9, "Al 3p": 4, "the rest": 37}, "shares_of_the_highest_filled_state_percent": {"S 3p": 96, "the rest": 4}, "shares_of_the_lowest_empty_state_percent": {"S 3p": 53, "P 3p": 11, "Al 3p": 1, "the rest": 35}}, "structure": {"cell": {"a": 7.064, "b": 11.868, "c": 9.6}, "sites": [["Rb", "2a", 0, 0.0974, 0], ["Rb", "2a", 0, 0.6132, 0.3447], ["Al", "4b", 0.2421, 0.2969, 0.304], ["P", "2a", 0, 0.0574, 0.4242], ["P", "2a", 0, 0.3119, 0.6205], ["S", "2a", 0, 0.1325, 0.6251], ["S", "2a", 0, 0.3463, 0.821], ["S", "2a", 0, 0.3575, 0.1794], ["S", "2a", 0, 0.6504, 0.6947], ["S", "2a", 0, 0.8956, 0.4671], ["S", "4b", 0.2421, 0.1033, 0.3186], ["S", "4b", 0.2422, 0.3705, 0.525]], "relaxed_in": "r²SCAN+rVV10", "starting_structure": "a guess, made by putting other elements into another crystal's structure, and relaxing or resizing it with learned potentials"}, "ground_state": {"method": "r²SCAN+rVV10", "program": "our DFT code", "energy_above_hull_meV_per_atom": 0, "magnetic_order": "none"}, "notes_on_the_results": {"notes": ["Part of Al 3p lies far down, among the s bands, which pull its lower mark down to −12.9 eV, and can pull its centre too, which comes out at −6.03 eV, so neither is given as a value.", "Part of P 3p lies far down, among the s bands, which pull its lower mark down to −13.1 eV, and can pull its centre too, which comes out at −7.47 eV, so neither is given as a value.", "The highest energy at which Rb 4p holds most of the states is −9.71 eV, and the next band begins 0.85 eV above that."]}, "run_times": {"this_property": ["Our DFT code, r²SCAN+rVV10 single point with density of states (30 atoms, 36 k-points, 240-point k-mesh for the density of states): 3.0 min on 16 vCPUs (Intel Xeon)."]}}